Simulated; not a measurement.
{"formula": "Pt4Cu3Ga", "space_group": "I4/mmm", "property": "Bader charges", "method": {"name": "r²SCAN, with Bader's analysis of the density", "program": "our DFT code", "known_error": "In our tests on over 100 crystals, our DFT code's and VASP's mean charges of an element differed by 0.01 e in the median, and by about 0.3 e at most, in perchlorates, where our DFT code's match a calculation with all the electrons."}, "notes": ["A Bader charge is not an oxidation state: in a salt it's usually smaller, and in an alloy it also counts how the atoms share the space.", "Our own script averages the atoms' charges, and gives any maximum of the density on a bond between two like atoms of a non-metal or metalloid to those atoms.", "Electrons between the atoms, as in an electride, count as an atom's unless the density has a maximum there.", "The values leave out spin–orbit coupling."], "caution": "The crystal's structure or ground state is in some doubt; see the notes after the results.", "structure": {"cell": {"a": 3.981, "c": 13.802}, "sites": [["Pt", "8g", 0, 0.5, 0.1244], ["Cu", "2a", 0, 0, 0], ["Cu", "4e", 0, 0, 0.2493], ["Ga", "2b", 0, 0, 0.5]], "relaxed_in": "r²SCAN", "starting_structure": "a guess, made by putting other elements into another crystal's structure, and relaxing or resizing it with learned potentials"}, "values": {"mean_charges_e": {"Pt": -0.52, "Cu": 0.39, "Ga": 0.93}, "mean_basin_volumes_Å3": {"Pt": 17.3, "Cu": 10.1, "Ga": 10.0}}, "ground_state": {"method": "r²SCAN", "program": "our DFT code", "energy_above_hull_meV_per_atom": 0, "magnetic_order": "none"}, "notes_on_the_results": {"notes": ["The remaining notes are on the crystal's structure and ground state.", "Learned potentials relaxed some other structures of this formula and put them higher, and DFT didn't calculate them, so one may still be lower."]}, "run_times": {"this_property": ["Our DFT code, r²SCAN single point with Bader charges (8 atoms, 800 k-points): 14 s on 4 vCPUs (AMD EPYC)."]}}